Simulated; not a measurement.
{"formula": "Y3PdIn2Al3", "space_group": "P-62m", "property": "Bader charges", "method": {"name": "r²SCAN, with Bader's analysis of the density", "program": "our DFT code", "known_error": "In our tests on over 100 crystals, our DFT code's and VASP's mean charges of an element differed by 0.01 e in the median, and by about 0.3 e at most, in perchlorates, where our DFT code's match a calculation with all the electrons."}, "notes": ["A Bader charge is not an oxidation state: in a salt it's usually smaller, and in an alloy it also counts how the atoms share the space.", "Our own script averages the atoms' charges, and gives any maximum of the density on a bond between two like atoms of a non-metal or metalloid to those atoms.", "Electrons between the atoms, as in an electride, count as an atom's unless the density has a maximum there."], "structure": {"cell": {"a": 7.175, "c": 4.424}, "sites": [["Y", "3f", 0.4049, 0, 0], ["Pd", "1a", 0, 0, 0], ["In", "2d", "1/3", "2/3", 0.5], ["Al", "3g", 0.7746, 0, 0.5]], "relaxed_in": "r²SCAN", "starting_structure": "a guess, made by putting other elements into another crystal's structure, and relaxing or resizing it with learned potentials"}, "values": {"mean_charges_e": {"Y": 1.58, "Pd": -2.5, "In": -1.79, "Al": 0.45}, "mean_basin_volumes_Å3": {"Y": 16.8, "Pd": 30.1, "In": 32.9, "Al": 17.0}}, "ground_state": {"method": "r²SCAN", "program": "our DFT code", "energy_above_hull_meV_per_atom": 0, "magnetic_order": "none"}, "run_times": {"this_property": ["Our DFT code, r²SCAN single point with Bader charges (9 atoms, 539 k-points): 33 s on 4 vCPUs (AMD EPYC)."]}}